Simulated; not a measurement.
{"property": "nucleation of a metal on a surface: a small cluster, flat against heaped", "metal": "Mo", "atoms": 2, "substrate": "Ag(111)", "series": ["Mo clusters on Ag(111), by the number of atoms", "Clusters of 2 atoms on Ag(111), by the metal", "Clusters of 2 Mo atoms, by the substrate"], "slab": "The slab was cut from the bulk crystal, and its lowest 32 atoms are held. Its cell has 64 atoms.", "method": "Plane-wave PAW DFT, with a dipole correction, a 3×3 k-mesh and 0.15 eV of Gaussian smearing, from which the energies are extrapolated to none. r²SCAN+rVV10 (cutoff 450 eV) chose the structures. RPBE (420 eV) and PBEsol (420 eV) relaxed those again wherever they give a value, with no wider search. Each of these has its own lattice constant. In the DFT code each final energy had a search for lower electronic states with collinear spins, which doesn't try every magnetic order. There is no spin–orbit, zero-point or thermal term, and no vibrations were calculated. The free atom is in each method's lowest state, which needn't be the real atom's.", "search": "The learned potentials PET-MAD-S v1.6.0 and PET-OMat-S v1.0.0 (with D3) relaxed 200 random, grown and altered starts, and any that split or came within 4.3 Å of its periodic image was dropped. r²SCAN+rVV10 at 450 eV on a 2×2 k-mesh shifted off Γ began to relax 5 of their low structures, and went on with 3, of which 2 had the full settings. A potential also chose some of the relaxations' steps, but every structure here ends on DFT's own forces (at most 0.06 eV/Å, or 0.08 in the other relaxed methods).", "definitions": "A cluster is heaped if an atom sits on top of others, or stands over 1.2 Å above one and clearly further from the slab, so an upright one counts. Any other is called flat, and can be tilted, puckered or even three-dimensional. Either may be a saddle. One under which a bond of the slab has parted counts apart, as reacted. Reactions, alloying and defects weren't searched for. But for their difference, the energies are of the lower of flat and heaped, and a positive binding is a gain.", "known_errors": "This method missed our own marks against measurements. In r²SCAN+rVV10, dimers' binding on metals had a median error of 47% (0.09 eV; always guessing the measured median gives 34%), too strong in 6 of 14, with the right sign in 10 of 11 changes over 0.1 eV. Lone atoms' binding, nearly all on metals, had a median error of 26% (0.53 eV; always guessing the measured median gives 15%), too strong in 21 of 26, with the right sign in 48 of 62 changes over 0.1 eV. Whether the flat cluster of six is the lower gave the observed wetting in 50 of 59 pairs, and wrongly said 'wets' in 9 and 'does not wet' in 0, while guessing that metals alone are wetted gets 50. No nitride, silica or passivated face was among these. A search of twice the effort from another seed, on 25 random pairs of this sort, ended over 0.1 eV lower for 8 of 129 structures and as much higher for 1 (by at most 1.2 eV, or 11% of that one's binding against free atoms). It found 6 forms that the first hadn't, and missed 3. With a denser mesh (and a metal one layer thicker) or a wider sheet, the binding per atom of 12 clusters of four against free atoms moved by at most 0.09 eV (2%). Heaped less flat moved by at most 0.11 eV (10% of its mean size), but for one case whose new search missed the lowest heap, by 2.0 eV.", "energies_eV": {"binding per atom, against lone adatoms": {"r²SCAN+rVV10": 1.07, "RPBE": 1.44, "PBEsol": 1.87}, "binding of the last atom, against a lone adatom": {"r²SCAN+rVV10": 2.13, "RPBE": 2.88, "PBEsol": 3.75}, "energy per atom over the bulk metal": {"r²SCAN+rVV10": 2.98, "RPBE": 2.77, "PBEsol": 3.0}, "binding per atom, against free atoms": {"r²SCAN+rVV10": 3.01, "RPBE": 2.88, "PBEsol": 4.12}}, "agreement_on_the_sign": {"binding per atom, against lone adatoms": "all 3 methods agree"}, "forms_not_found": {"heaped": "The potentials' search gave no heaped structure, so DFT tried none."}, "structures_in_r²SCAN+rVV10": {"surface_cell_ang": [[11.53, 0.0], [5.77, 9.99]], "flat": {"shape": "a line", "raised_atoms": 0, "distances_between_neighbours_ang": [2.02], "each_atom's_nearest_in_the_slab_ang": ["Ag 2.78, Ag 2.88, Ag 2.88", "Ag 2.78, Ag 2.87, Ag 2.87"], "heights_over_the_clean_slab's_highest_atom_but_H_ang": [2.24, 2.23], "largest_move_of_a_slab_atom_but_H_ang": 0.11, "bader_charge_e": 0.57, "atoms'_Hirshfeld_moments_muB": [-1.8, 1.8], "moment_of_the_cell_muB": 0.0, "work_function_eV": 3.77, "binding_within_the_cluster_lifted_off_and_frozen_eV": 2.58, "binding_of_that_frozen_cluster_to_the_slab_eV": 3.43, "distance_to_its_periodic_image_ang": 9.8, "atoms_from_its_middle_ang": ["Mo 0.88 0.51 0.00", "Mo -0.88 -0.51 0.00"], "nearest_slab_atoms_ang": ["Ag -2.24 -1.29 -2.30", "Ag 2.23 1.29 -2.29", "Ag 0.75 -1.29 -2.24", "Ag -0.75 1.30 -2.24"]}}, "lone_adatom": {"binding_against_the_free_atom_eV": {"r²SCAN+rVV10": 1.94, "RPBE": 1.44, "PBEsol": 2.24}, "in_r²SCAN+rVV10": {"each_atom's_nearest_in_the_slab_ang": ["Ag 2.82, Ag 2.82, Ag 2.84"], "heights_over_the_clean_slab's_highest_atom_but_H_ang": [2.22], "largest_move_of_a_slab_atom_but_H_ang": 0.06, "bader_charge_e": 0.37, "atoms'_Hirshfeld_moments_muB": [4.7], "moment_of_the_cell_muB": 5.1, "work_function_eV": 3.97}}, "free_atom's_unpaired_electrons": {"r²SCAN+rVV10": 6.0, "RPBE": 6.0, "PBEsol": 6.0}, "bulk_metal_cohesive_energy_eV": {"r²SCAN+rVV10": 5.99, "RPBE": 5.65, "PBEsol": 7.12}, "clean_slab_in_r²SCAN+rVV10": {"work_function_eV": 4.53}, "run_times": ["search for a cluster's structures on the learned potential PET-MAD-S v1.6.0, 2 runs (65 to 66 atoms): 188 to 281 s each on 8 vCPUs (AMD EPYC, Intel Xeon).", "search for a cluster's structures on the learned potential PET-OMat-S v1.0.0, 2 runs (65 to 66 atoms): 74 to 159 s each on 8 vCPUs (AMD EPYC, Intel Xeon).", "r²SCAN+rVV10 points of a first look at a cluster (first steps chosen on PET-MAD-S v1.6.0, corrected to them), in the DFT code, 5 runs (65 to 66 atoms): 243 to 925 s each on 8 vCPUs (AMD EPYC, Intel Xeon).", "r²SCAN+rVV10 points of a first look at a cluster (first steps chosen on PET-OMat-S v1.0.0, corrected to them), in the DFT code, 3 runs (65 to 66 atoms): 150 to 259 s each on 8 vCPUs (AMD EPYC).", "r²SCAN+rVV10 points that relax a cluster (first steps chosen on PET-MAD-S v1.6.0, corrected to them), in the DFT code, 3 runs (65 to 66 atoms): 382 to 480 s each on 8 vCPUs (AMD EPYC, Intel Xeon).", "r²SCAN+rVV10 points that relax a cluster, with the search for lower states (first steps chosen on PET-MAD-S v1.6.0, corrected to them), in the DFT code, 3 runs (65 to 66 atoms): 445 to 891 s each on 16 vCPUs (AMD EPYC, Intel Xeon).", "RPBE points that relax a cluster, with the search for lower states (first steps chosen on PET-MAD-S v1.6.0, corrected to them), in the DFT code, 2 runs (65 to 66 atoms): 419 to 590 s each on 16 vCPUs (AMD EPYC, Intel Xeon).", "PBEsol points that relax a cluster, with the search for lower states (first steps chosen on PET-MAD-S v1.6.0, corrected to them), in the DFT code, 2 runs (65 to 66 atoms): 341 to 798 s each on 16 vCPUs (AMD EPYC).", "r²SCAN+rVV10 single points of a cluster lifted off its slab, with the search for lower states, in the DFT code (2 atoms): 34 s on 8 vCPUs (AMD EPYC).", "r²SCAN+rVV10 relaxation of a bulk metal in the DFT code, 2 runs (1 atoms): 8 to 9 s each on 8 vCPUs (AMD EPYC).", "r²SCAN+rVV10 relaxation of a clean slab (64 atoms): 332 s on 16 vCPUs (AMD EPYC).", "test of whether clusters break a slab's bonds, on the learned potential PET-MAD-S v1.6.0 (68 atoms): 247 s on 4 vCPUs (AMD EPYC).", "test of whether clusters break a slab's bonds, on the learned potential PET-OMat-S v1.0.0 (68 atoms): 119 s on 4 vCPUs (AMD EPYC).", "r²SCAN+rVV10 points that relax a cluster, with the search for lower states (first steps chosen on PET-OMat-S v1.0.0, corrected to them), in the DFT code (65 atoms): 1,579 s on 16 vCPUs (Intel Xeon).", "RPBE relaxation of a bulk metal in the DFT code, 2 runs (1 atoms): 7 to 8 s each on 8 vCPUs (AMD EPYC).", "RPBE relaxation of a clean slab, 2 runs (64 atoms): 20 to 197 s each on 16 vCPUs (AMD EPYC).", "PBEsol relaxation of a bulk metal in the DFT code, 2 runs (1 atoms): 7 to 8 s each on 8 vCPUs (AMD EPYC).", "PBEsol relaxation of a clean slab, 2 runs (64 atoms): 19 to 202 s each on 16 vCPUs (AMD EPYC).", "r²SCAN+rVV10 single point of a clean slab, with the search for lower states, in the DFT code (64 atoms): 331 s on 16 vCPUs (AMD EPYC).", "r²SCAN+rVV10 states of a free atom in the DFT code (1 atoms): 25 s on 8 vCPUs (AMD EPYC).", "RPBE single point of a clean slab, with the search for lower states, in the DFT code (64 atoms): 211 s on 16 vCPUs (AMD EPYC).", "RPBE states of a free atom in the DFT code (1 atoms): 9 s on 8 vCPUs (AMD EPYC).", "PBEsol single point of a clean slab, with the search for lower states, in the DFT code (64 atoms): 175 s on 16 vCPUs (AMD EPYC).", "PBEsol states of a free atom in the DFT code (1 atoms): 10 s on 8 vCPUs (AMD EPYC)."]}